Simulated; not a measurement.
{"material": "Pm-3m CoAl(111) on P6₃/mmc BN(0001)", "family": "metals on semiconductors and insulators", "design": {"substrate": "BN", "film": "CoAl", "fit": 1}, "method": "One abrupt interface between two stoichiometric slabs in vacuum, at 0 K, with the film strained to the substrate. Indices are on the axes of each space group's standard setting. Each crystal was relaxed beforehand in r²SCAN+rVV10 in VASP. The learned potential PET-MAD ranked its faces and endings, and with D3 chose the arrangement, and but for magnetic metals and some other magnets set the film's thinning and inner displacements and each slab's far face, which DFT holds as they are. r²SCAN+rVV10 in our DFT code (PAW, 480 eV, dipole correction) relaxed up to 6 Å on each side of the interface, and the same atoms of each slab alone, for up to three pairs of endings. The values are those of the pair with the highest work of separation less the cost of its two cuts, which is the potential's less what the bare slabs gain in DFT. Band edges are those of the unstrained bulk crystals in HSE06, plus any spin–orbit shift from r²SCAN in VASP, lined up by the atoms' potentials in each slab's middle, and followed to the interface along any field there.", "check_against_measurements": {"summary": "The barriers were compared with published measurements on 249 pairs, whatever face was measured and with a pair's two barriers related by its measured gap, and were 0.45 eV off for electrons and 0.53 for holes (root mean square), with the largest misses on wide gaps. Their differences between two substrates under one metal beat predicting none, though for electrons only narrowly without the gaps of over 5 eV, but those between two metals on one substrate didn't: they were 0.44 eV off against 0.38, though 70% of those measured at 0.2 eV or more had the right sign. The works were compared with those of 62 pairs, mostly from liquid drops on ceramics or glass and then raised by 28% (the median by which the solid metals' calculated surface energies exceed their liquids' measured surface tensions), and were 0.76 J/m² too high on average, most of all on nitrides, SiC and diamond, and their differences were worse than predicting none (1.04 against 0.54 J/m²). The dipole is unchecked. Where two metals' barriers were calculated to differ by 0.65 eV or more, the measured difference was typically a third of that, so a ranking of metals is the calculation's, and may not hold in real contacts. The 25 electron barriers that were calculated at 0.6 eV or less, with 1.5 eV or more for holes, were 0.5 eV too low on average. About a fifth of the library was added after this comparison: most of its magnets, ordered alloys and semimetals, every crystal of over 24 atoms, and those with Pr, Nd or a noble gas. Eleven electron barriers with those metals, seven of them Cr's, were then 0.77 eV off, or 0.43 without Cr on BN, which was 2.2 eV too low. Three more were stopped unfinished.", "properties": {"electron barrier": {"bar": "missed, with an error in a change of substrate of 0.63 eV, against a bar of 0.40 and 1.31 for predicting no change", "least_change_taken_as_resolved": "0.65 eV"}, "hole barrier": {"bar": "missed, with an error in a change of substrate of 0.80 eV, against a bar of 0.40 and 1.71 for predicting no change", "least_change_taken_as_resolved": "0.8 eV"}}, "failed": {"a barrier's change between two metals on one substrate": "an error of 0.44 eV, against a bar of 0.40 and 0.38 for predicting no change", "work of separation": "an error in a change of 1.04 J/m², against a bar of 0.45 and 0.54 for predicting no change"}}, "known_limit": "Against measurements of liquid metals on crystals with a gap, this method's works of separation did worse than predicting no change. They are those of ideal, clean faces, and can be many times the measured ones, above all on diamond, SiC and nitrides.", "warnings": ["Nothing tests how far the two crystals would react in time, or whether this interface could be grown. Other faces, endings or oxygen contents can give very different values."], "substrate": {"formula": "BN", "space_group": "P6_3/mmc", "lattice_lengths_A": [2.502, 2.502, 6.471], "face": "(0001)", "cells_in_the_ending": 1, "outer_planes_before_relaxing": "BN, BN at 3.2 Å", "on_the_relaxed_bare_face": "each element's outermost atom lies at a depth of 0.0 Å for B and 0.0 Å for N", "hse06_gap_eV": 5.52, "r2scan_rvv10_gap_without_spin_orbit_coupling_eV": 4.72, "spin_orbit_coupling_included": false, "bare_ionisation_energy_eV": 6.58, "bare_electron_affinity_eV": 1.07}, "film": {"formula": "CoAl", "space_group": "Pm-3m", "lattice_lengths_A": [2.817, 2.817, 2.817], "face": "(111)", "cells_in_the_ending": 1, "outer_planes_before_relaxing": "Co, Al at 0.8 Å, Co at 1.6 Å, Al at 2.4 Å", "on_the_relaxed_bare_face": "each element's outermost atom lies at a depth of 0.0 Å for Co and 0.7 Å for Al", "note": "The lattice lengths are the unstrained crystal's, and the bare levels the strained film's.", "bare_work_function_eV": 4.48}, "fit": "3 cells of CoAl(111) on 7 of BN(0001), with [1-21] along [5-4-10], in 38.0 Å² and 132 atoms; the film is strained by −4.0% and −4.0% in the plane and +1.8% along its normal", "values": {"electron_barrier_eV": 2.85, "hole_barrier_eV": 2.67, "work_of_separation_J_per_m2": 0.77, "shortest_distance_across_A": 2.13, "interface_dipole_eV": 0.56}, "standard_errors": {}, "definitions": {"electron_barrier_eV": "The substrate's conduction edge less the Fermi level.", "hole_barrier_eV": "The Fermi level less the substrate's valence edge.", "work_of_separation_J_per_m2": "The energy to part the interface into two relaxed slabs, with the film still strained.", "shortest_distance_across_A": "The shortest distance between an atom of the substrate and one of the film.", "interface_dipole_eV": "How far joining raises the film's levels against the substrate's, from where a common vacuum level puts them."}, "search": ["the learned potential PET-MAD, with D3's dispersion, relaxed 32 placings of 2 pairs of endings, and has a work of separation of 0.97 J/m² for this one", "BN ends, before relaxing and in one cell of its face, in BN, BN at 3.2 Å", "CoAl ends, before relaxing and in one cell of its face, in Co, Al at 0.8 Å, Co at 1.6 Å, Al at 2.4 Å"], "other_endings": ["in the same DFT with CoAl ending in Al, Co at 0.8 Å, Al at 1.6 Å, Co at 2.4 Å, which ranks 0.42 J/m² behind: electron barrier 2.89 eV, hole barrier 2.63 eV, dipole +0.64 eV and work of separation 0.36 J/m², with a bare work function of 4.59 eV for CoAl and Al–N nearest across (its joined cell's furthest atom, of N, moved 0.18 Å)"], "bonding": "shortest distance across 2.13 Å (Co–N, the film's atom first); contacts within 1.17 times their covalent radii and 0.7 Å of both atoms' shortest: Co–N 7.9 per nm² at 2.13 Å, Co–B 7.9 per nm² at 2.44 Å", "structure": {"cell_A": [[-1.251, 6.501, 0.0], [-5.005, -4.334, 0.0], [0.0, 0.0, 44.8]], "symbols": "B N B N B N B N B N B N B N B N B N B N B N B N B N B N B N B N B N B N B N B N B N B N B N B N B N B N B N B N B N B N B N B N B N B N B N B N B N B N B N B N B N B N Al Co Al Co Al Co Al Co Al Co Al Co Al Co Al Co Al Co Al Co Al Co Al Co Al Co Al Co Al Co Al Co Al Co Al Co Al Co Al Co Al Co Al Co Al Co Al Co", "substrate_atoms": 84, "positions_from_the_learned_potential_A": [[-3.74, -0.72, 6.84], [-2.49, -1.44, 6.84], [-2.51, -1.45, 10.17], [-3.76, -0.73, 10.17], [-3.75, -0.72, 13.53], [-2.5, -1.44, 13.53], [-2.5, -1.44, 16.77], [-3.75, -0.72, 16.77], [-3.78, -0.72, 20.1], [-2.53, -1.44, 20.11], [-2.54, -1.44, 23.67], [-3.8, -0.7, 23.65], [-4.99, 1.44, 6.84], [-3.74, 0.72, 6.84], [-3.76, 0.71, 10.17], [-5.01, 1.44, 10.17], [-5.0, 1.44, 13.53], [-3.75, 0.72, 13.53], [-3.75, 0.72, 16.77], [-5.0, 1.44, 16.77], [-5.03, 1.45, 20.1], [-3.78, 0.73, 20.1], [-3.8, 0.75, 23.52], [-5.06, 1.45, 23.45], [-2.49, 1.44, 6.84], [-1.23, 0.72, 6.84], [-1.26, 0.71, 10.17], [-2.51, 1.44, 10.17], [-2.5, 1.44, 13.53], [-1.25, 0.72, 13.53], [-1.25, 0.72, 16.77], [-2.5, 1.44, 16.77], [-2.53, 1.45, 20.1], [-1.28, 0.73, 20.1], [-1.32, 0.73, 23.52], [-2.56, 1.45, 23.39], [-3.74, 3.61, 6.84], [-2.49, 2.89, 6.84], [-2.51, 2.88, 10.17], [-3.76, 3.6, 10.17], [-3.75, 3.61, 13.53], [-2.5, 2.89, 13.53], [-2.5, 2.89, 16.77], [-3.75, 3.61, 16.77], [-3.78, 3.62, 20.1], [-2.53, 2.89, 20.1], [-2.55, 2.88, 23.52], [-3.8, 3.61, 23.66], [-4.99, -2.89, 6.84], [-4.99, 2.89, 6.84], [-5.01, 2.88, 10.17], [-5.01, -2.9, 10.17], [-5.0, -2.89, 13.53], [-5.0, 2.89, 13.53], [-5.0, 2.89, 16.77], [-5.0, -2.89, 16.77], [-5.03, -2.89, 20.11], [-5.03, 2.89, 20.11], [-5.07, 2.88, 23.68], [-5.07, -2.88, 23.65], [-1.23, 3.61, 6.84], [-4.99, -1.44, 6.84], [-5.01, -1.45, 10.17], [-1.26, 3.6, 10.17], [-1.25, 3.61, 13.53], [-5.0, -1.44, 13.53], [-5.0, -1.44, 16.77], [-1.25, 3.61, 16.77], [-1.28, 3.62, 20.11], [-5.03, -1.44, 20.11], [-5.07, -1.42, 23.68], [-1.31, 3.62, 23.44], [-1.23, -0.72, 6.84], [-1.23, 5.06, 6.84], [-1.26, 5.05, 10.17], [-1.26, -0.73, 10.17], [-1.25, -0.72, 13.53], [-1.25, 5.06, 13.53], [-1.25, 5.06, 16.77], [-1.25, -0.72, 16.77], [-1.28, -0.72, 20.1], [-1.28, 5.06, 20.11], [-1.31, 5.07, 23.44], [-1.3, -0.72, 23.43], [-4.2, 0.02, 37.96], [-3.78, -2.15, 37.04], [-2.12, -0.71, 36.34], [-4.2, 0.01, 35.42], [-3.79, -2.15, 34.63], [-2.12, -0.71, 33.79], [-4.2, 0.02, 32.98], [-3.79, -2.15, 32.16], [-2.12, -0.71, 31.33], [-4.2, 0.01, 30.51], [-3.79, -2.15, 29.68], [-2.12, -0.71, 28.88], [-4.2, 0.01, 28.04], [-3.78, -2.15, 27.22], [-2.08, -0.66, 26.4], [-4.2, -0.1, 25.58], [-0.45, 0.74, 37.96], [-1.28, 5.07, 37.04], [-4.62, 2.18, 36.34], [-0.45, 0.74, 35.42], [-1.28, 5.07, 34.63], [-4.62, 2.18, 33.79], [-0.45, 0.74, 32.98], [-1.28, 5.07, 32.16], [-4.62, 2.18, 31.33], [-0.45, 0.74, 30.51], [-1.28, 5.07, 29.68], [-4.62, 2.18, 28.88], [-0.44, 0.74, 28.04], [-1.28, 5.07, 27.21], [-4.6, 2.13, 26.4], [-0.36, 0.8, 25.58], [-2.95, 3.63, 37.96], [-2.53, 1.46, 37.04], [-0.87, 2.9, 36.34], [-2.95, 3.63, 35.42], [-2.54, 1.46, 34.63], [-0.87, 2.9, 33.79], [-2.95, 3.63, 32.98], [-2.54, 1.46, 32.16], [-0.87, 2.9, 31.33], [-2.95, 3.63, 30.51], [-2.54, 1.46, 29.69], [-0.87, 2.9, 28.88], [-2.96, 3.63, 28.04], [-2.54, 1.46, 27.25], [-0.92, 2.91, 26.4], [-3.05, 3.68, 25.58]], "relaxed_positions_A": [[-3.74, -0.72, 6.84], [-2.49, -1.44, 6.84], [-2.51, -1.45, 10.17], [-3.76, -0.73, 10.17], [-3.75, -0.72, 13.53], [-2.5, -1.44, 13.53], [-2.5, -1.44, 16.77], [-3.75, -0.72, 16.77], [-3.78, -0.72, 20.09], [-2.53, -1.44, 20.09], [-2.52, -1.42, 23.55], [-3.8, -0.69, 23.51], [-4.99, 1.44, 6.84], [-3.74, 0.72, 6.84], [-3.76, 0.71, 10.17], [-5.01, 1.44, 10.17], [-5.0, 1.44, 13.53], [-3.75, 0.72, 13.53], [-3.75, 0.72, 16.77], [-5.0, 1.44, 16.77], [-5.03, 1.45, 20.09], [-3.78, 0.73, 20.09], [-3.79, 0.75, 23.35], [-5.05, 1.46, 23.28], [-2.49, 1.44, 6.84], [-1.23, 0.72, 6.84], [-1.26, 0.71, 10.17], [-2.51, 1.44, 10.17], [-2.5, 1.44, 13.53], [-1.25, 0.72, 13.53], [-1.25, 0.72, 16.77], [-2.5, 1.44, 16.77], [-2.53, 1.45, 20.09], [-1.27, 0.73, 20.09], [-1.3, 0.73, 23.35], [-2.54, 1.46, 23.26], [-3.74, 3.61, 6.84], [-2.49, 2.89, 6.84], [-2.51, 2.88, 10.17], [-3.76, 3.6, 10.17], [-3.75, 3.61, 13.53], [-2.5, 2.89, 13.53], [-2.5, 2.89, 16.77], [-3.75, 3.61, 16.77], [-3.78, 3.62, 20.09], [-2.53, 2.89, 20.08], [-2.53, 2.89, 23.35], [-3.77, 3.62, 23.51], [-4.99, -2.89, 6.84], [-4.99, 2.89, 6.84], [-5.01, 2.88, 10.17], [-5.01, -2.9, 10.17], [-5.0, -2.89, 13.53], [-5.0, 2.89, 13.53], [-5.0, 2.89, 16.77], [-5.0, -2.89, 16.77], [-5.03, -2.88, 20.09], [-5.03, 2.89, 20.09], [-5.05, 2.88, 23.55], [-5.06, -2.89, 23.51], [-1.23, 3.61, 6.84], [-4.99, -1.44, 6.84], [-5.01, -1.45, 10.17], [-1.26, 3.6, 10.17], [-1.25, 3.61, 13.53], [-5.0, -1.44, 13.53], [-5.0, -1.44, 16.77], [-1.25, 3.61, 16.77], [-1.27, 3.62, 20.09], [-5.03, -1.44, 20.09], [-5.06, -1.42, 23.55], [-1.29, 3.63, 23.28], [-1.23, -0.72, 6.84], [-1.23, 5.06, 6.84], [-1.26, 5.05, 10.17], [-1.26, -0.73, 10.17], [-1.25, -0.72, 13.53], [-1.25, 5.06, 13.53], [-1.25, 5.06, 16.77], [-1.25, -0.72, 16.77], [-1.27, -0.72, 20.09], [-1.27, 5.06, 20.08], [-1.29, 5.07, 23.26], [-1.29, -0.71, 23.28], [-4.21, 0.01, 38.05], [-3.79, -2.15, 37.14], [-2.12, -0.71, 36.43], [-4.21, 0.01, 35.51], [-3.79, -2.15, 34.72], [-2.12, -0.71, 33.88], [-4.21, 0.01, 33.07], [-3.79, -2.15, 32.25], [-2.12, -0.71, 31.42], [-4.21, 0.01, 30.6], [-3.79, -2.15, 29.77], [-2.1, -0.69, 28.94], [-4.2, -0.03, 28.06], [-3.79, -2.15, 27.41], [-1.86, -0.52, 26.28], [-4.04, -0.64, 25.63], [-0.45, 0.74, 38.05], [-1.29, 5.07, 37.14], [-4.63, 2.18, 36.43], [-0.46, 0.74, 35.51], [-1.29, 5.07, 34.72], [-4.63, 2.18, 33.88], [-0.46, 0.74, 33.07], [-1.29, 5.07, 32.25], [-4.63, 2.18, 31.42], [-0.46, 0.74, 30.6], [-1.29, 5.07, 29.75], [-4.62, 2.15, 28.94], [-0.43, 0.77, 28.06], [-1.29, 5.07, 27.29], [-4.59, 1.85, 26.28], [0.03, 1.21, 25.63], [-2.96, 3.63, 38.05], [-2.54, 1.46, 37.14], [-0.87, 2.9, 36.43], [-2.96, 3.62, 35.51], [-2.54, 1.46, 34.72], [-0.87, 2.9, 33.88], [-2.96, 3.63, 33.07], [-2.54, 1.46, 32.25], [-0.87, 2.9, 31.42], [-2.96, 3.62, 30.6], [-2.54, 1.46, 29.74], [-0.9, 2.92, 28.94], [-3.0, 3.63, 28.06], [-2.54, 1.46, 27.25], [-1.18, 3.04, 26.28], [-3.61, 3.81, 25.63]], "largest_force_eV_per_A": 0.033}, "run_times": ["structure search with the learned potential PET-MAD and D3 (132 atoms): 493 s on 16 vCPUs (AMD EPYC).", "r²SCAN+rVV10 potentials and edges of a bulk crystal in our DFT code (4 atoms): 3 s on 16 vCPUs (AMD EPYC).", "HSE06 band edges of a bulk crystal in our DFT code (4 atoms): 4 s on 16 vCPUs (AMD EPYC).", "r²SCAN+rVV10 relaxation of a slab in our DFT code, 5 runs (48 to 132 atoms): 98 to 730 s each on 16 vCPUs (Intel Xeon).", "r²SCAN+rVV10 single point of a slab in our DFT code, 5 runs (48 to 132 atoms): 59 to 367 s each on 16 vCPUs (Intel Xeon)."]}